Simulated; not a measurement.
{"formula": "Y2ZnRhO6", "space_group": "P2_1/c", "property": "phonon spectrum", "method": {"name": "harmonic phonons by finite displacements in r²SCAN", "program": "The DFT code for the forces and phonopy 4.13 for the interpolation, with our own scripts for the force constants and sums", "known_error": "In our tests of r²SCAN on magnetic insulators, mostly with a U, the highest optical frequency at Γ, without any longitudinal shift, was typically 1% from the measured one and at worst 35% (17 crystals), and the entropy, which lacks the spins' part, up to 22% too low (4)."}, "notes": ["The force constants are from frozen waves at 8 distinct wavevectors, on a superlattice that is at least 10 Å across.", "The sums over the modes are given whether or not the crystal survives to each temperature, and leave out anharmonicity, thermal expansion and the spins' part.", "An instability between the calculated wavevectors could be missed, as could a weak one to a uniform strain.", "The Debye temperature is that of a Debye spectrum with the same mean frequency, and can lie far from the usual one, which rests on the sound waves.", "The dispersion's lines are in the reciprocal axes of the conventional cell, and run from Γ up to the wave that doubles the primitive cell. A point with * is interpolated, which is least sure for the lowest branches, and can make a real mode imaginary. Without the LO–TO splitting, its longitudinal modes may be too low at ζ = 0, and any interpolated point is less sure.", "Wavevectors q are in the reciprocal axes of the conventional cell.", "The remaining notes are on the crystal's structure and ground state.", "r²SCAN can choose the wrong magnetic order, or give one to a crystal that really has none."], "caution": "Some of these results are doubtful; see the notes after them.", "structure": {"cell": {"a": 5.297, "b": 5.68, "c": 9.204, "beta": 124.44}, "sites": [["Y", "4e", 0.2215, 0.0775, 0.747], ["Zn", "2a", 0, 0, 0], ["Rh", "2d", 0.5, 0, 0.5], ["O", "4e", 0.1266, 0.1917, 0.44], ["O", "4e", 0.2603, 0.7022, 0.4373], ["O", "4e", 0.3765, 0.0428, 0.2546]], "relaxed_in": "r²SCAN", "starting_structure": "a guess, made by putting other elements into another crystal's structure, and relaxing or resizing it with learned potentials"}, "values": {"has_imaginary_modes": false, "highest_frequency_cm-1": 659, "optical_frequencies_at_gamma_cm-1": [77, 123, 129, 135, 137, 139, 143, 145, 154, 165, 166, 172, 183, 199, 211, 212, 214, 218, 233, 249, 258, 259, 265, 270, 274, 296, 306, 322, 323, 324, 331, 360, 374, 395, 398, 400, 416, 425, 439, 442, 453, 454, 473, 487, 504, 514, 518, 532, 533, 535, 541, 559, 560, 562, 597, 613, 638], "frequencies_at_zone_boundary_cm-1": {"q = (0, 0, 1/2)": [62, 62, 80, 80, 109, 109, 136, 136, 141, 141, 159, 159, 165, 165, 179, 179, 201, 201, 206, 206, 223, 223, 254, 254, 257, 257, 267, 267, 305, 305, 319, 319, 347, 347, 353, 353, 404, 404, 405, 405, 436, 436, 454, 454, 468, 468, 494, 494, 515, 515, 532, 532, 536, 536, 557, 557, 571, 571, 642, 642], "q = (1/2, 0, 1/2)": [81, 81, 97, 97, 105, 105, 119, 119, 136, 136, 153, 153, 177, 177, 181, 181, 197, 197, 207, 207, 224, 224, 239, 239, 245, 245, 278, 278, 292, 292, 314, 314, 356, 356, 366, 366, 389, 389, 409, 409, 428, 428, 440, 440, 465, 465, 479, 479, 514, 514, 542, 542, 559, 559, 566, 566, 580, 580, 640, 640], "q = (0, 1/2, 0)": [81, 81, 93, 93, 121, 121, 131, 131, 141, 141, 155, 155, 166, 166, 186, 186, 191, 191, 209, 209, 217, 217, 222, 222, 254, 254, 279, 279, 287, 287, 313, 313, 354, 354, 369, 369, 395, 395, 409, 409, 436, 436, 447, 447, 476, 476, 490, 490, 509, 509, 526, 526, 554, 554, 560, 560, 580, 580, 646, 646], "q = (0, 1/2, 1/2)": [83, 83, 84, 84, 114, 114, 118, 118, 140, 140, 158, 158, 190, 190, 197, 197, 210, 210, 211, 211, 216, 216, 218, 218, 228, 228, 266, 266, 293, 293, 323, 323, 344, 344, 368, 368, 404, 404, 407, 407, 444, 444, 445, 445, 475, 475, 481, 481, 512, 512, 528, 528, 543, 543, 556, 556, 580, 580, 659, 659], "q = (1/2, 0, 0)": [84, 95, 103, 107, 112, 113, 117, 123, 126, 137, 137, 140, 170, 185, 196, 197, 202, 207, 210, 213, 215, 217, 227, 229, 230, 250, 267, 279, 297, 302, 312, 327, 334, 340, 372, 375, 393, 396, 399, 410, 416, 437, 457, 462, 462, 466, 466, 486, 497, 508, 528, 542, 554, 557, 562, 565, 582, 595, 648, 649], "q = (1/2, 1/2, 1/2)": [90, 90, 98, 98, 118, 118, 123, 123, 133, 133, 142, 142, 166, 166, 178, 178, 196, 196, 208, 208, 216, 216, 235, 235, 238, 238, 265, 265, 312, 312, 317, 317, 360, 360, 378, 378, 391, 391, 404, 404, 422, 422, 451, 451, 457, 457, 476, 476, 525, 525, 543, 543, 555, 555, 562, 562, 602, 602, 619, 619], "q = (1/2, 1/2, 0)": [93, 93, 104, 104, 108, 108, 117, 117, 144, 144, 148, 148, 158, 158, 180, 180, 205, 205, 209, 209, 215, 215, 232, 232, 240, 240, 250, 250, 309, 309, 333, 333, 356, 356, 366, 366, 397, 397, 404, 404, 423, 423, 451, 451, 454, 454, 484, 484, 524, 524, 531, 531, 556, 556, 576, 576, 589, 589, 630, 630]}, "dispersion_cm-1": {"(ζ, 0, 0)": {"ζ = 0": [0, 0, 0, 77, 123, 129, 135, 137, 139, 143, 145, 154, 165, 166, 172, 183, 199, 211, 212, 214, 218, 233, 249, 258, 259, 265, 270, 274, 296, 306, 322, 323, 324, 331, 360, 374, 395, 398, 400, 416, 425, 439, 442, 453, 454, 473, 487, 504, 514, 518, 532, 533, 535, 541, 559, 560, 562, 597, 613, 638], "ζ = 1/4*": [62, 64, 97, 106, 107, 113, 122, 125, 130, 141, 145, 154, 157, 176, 179, 186, 186, 211, 217, 219, 223, 227, 235, 240, 248, 260, 268, 282, 294, 304, 313, 321, 340, 342, 356, 376, 391, 397, 400, 407, 429, 438, 441, 452, 466, 469, 481, 484, 504, 516, 534, 540, 544, 553, 560, 568, 577, 582, 635, 642], "ζ = 1/2": [84, 95, 103, 107, 112, 113, 117, 123, 126, 137, 137, 140, 170, 185, 196, 197, 202, 207, 210, 213, 215, 217, 227, 229, 230, 250, 267, 279, 297, 302, 312, 327, 334, 340, 372, 375, 393, 396, 399, 410, 416, 437, 457, 462, 462, 466, 466, 486, 497, 508, 528, 542, 554, 557, 562, 565, 582, 595, 648, 649]}, "(0, ζ, 0)": {"ζ = 0": [0, 0, 0, 77, 123, 129, 135, 137, 139, 143, 145, 154, 165, 166, 172, 183, 199, 211, 212, 214, 218, 233, 249, 258, 259, 265, 270, 274, 296, 306, 322, 323, 324, 331, 360, 374, 395, 398, 400, 416, 425, 439, 442, 453, 454, 473, 487, 504, 514, 518, 532, 533, 535, 541, 559, 560, 562, 597, 613, 638], "ζ = 1/4*": [47, 54, 83, 96, 113, 118, 132, 135, 140, 141, 146, 161, 167, 170, 176, 183, 186, 194, 204, 223, 223, 229, 241, 245, 247, 262, 272, 279, 291, 295, 317, 317, 341, 343, 367, 372, 394, 397, 401, 415, 435, 438, 442, 452, 453, 482, 484, 505, 512, 514, 519, 528, 545, 549, 556, 565, 567, 592, 632, 642], "ζ = 1/2": [81, 81, 93, 93, 121, 121, 131, 131, 141, 141, 155, 155, 166, 166, 186, 186, 191, 191, 209, 209, 217, 217, 222, 222, 254, 254, 279, 279, 287, 287, 313, 313, 354, 354, 369, 369, 395, 395, 409, 409, 436, 436, 447, 447, 476, 476, 490, 490, 509, 509, 526, 526, 554, 554, 560, 560, 580, 580, 646, 646]}, "(0, 0, ζ)": {"ζ = 0": [0, 0, 0, 77, 123, 129, 135, 137, 139, 143, 145, 154, 165, 166, 172, 183, 199, 211, 212, 214, 218, 233, 249, 258, 259, 265, 270, 274, 296, 306, 322, 323, 324, 331, 360, 374, 395, 398, 400, 416, 425, 439, 442, 453, 454, 473, 487, 504, 514, 518, 532, 533, 535, 541, 559, 560, 562, 597, 613, 638], "ζ = 1/4*": [32, 41, 65, 80, 112, 116, 128, 140, 146, 146, 152, 155, 161, 172, 180, 186, 189, 203, 209, 213, 219, 239, 242, 255, 260, 262, 265, 272, 306, 310, 314, 316, 336, 339, 357, 365, 399, 400, 403, 411, 432, 438, 444, 458, 461, 466, 490, 500, 514, 525, 528, 533, 536, 538, 558, 559, 565, 581, 631, 641], "ζ = 1/2": [62, 62, 80, 80, 109, 109, 136, 136, 141, 141, 159, 159, 165, 165, 179, 179, 201, 201, 206, 206, 223, 223, 254, 254, 257, 257, 267, 267, 305, 305, 319, 319, 347, 347, 353, 353, 404, 404, 405, 405, 436, 436, 454, 454, 468, 468, 494, 494, 515, 515, 532, 532, 536, 536, 557, 557, 571, 571, 642, 642]}}, "density_of_states": {"bin_width_cm-1": 40, "percent_of_modes": [0, 2, 8, 10, 8, 11, 7, 5, 5, 6, 7, 8, 5, 8, 6, 2, 2]}, "mean_frequency_cm-1": 326, "mean_frequency_by_element_cm-1": {"Y": 171, "Zn": 183, "Rh": 260, "O": 412}, "debye_temperature_of_the_mean_frequency_K": 625, "widest_gap_cm-1": 11, "branch_groups": [{"branches": 36, "range_cm-1": [0, 378], "kinetic_energy_percent": {"O": 38, "Y": 32, "Zn": 16, "Rh": 13}}, {"branches": 22, "range_cm-1": [388, 602], "kinetic_energy_percent": {"O": 93}}, {"branches": 2, "range_cm-1": [613, 659], "kinetic_energy_percent": {"O": 92}}], "zero_point_energy_meV_per_atom": 60.6, "vibrational_free_energy_meV_per_atom": {"50 K": 60, "100 K": 59, "200 K": 50, "298 K": 33, "600 K": -57, "1000 K": -233}, "vibrational_entropy_J_per_K_mol_atoms": {"50 K": 1.1, "100 K": 4.8, "200 K": 13.1, "298 K": 20.3, "600 K": 35.7, "1000 K": 48.0}, "isochoric_heat_capacity_J_per_K_mol_atoms": {"50 K": 2.8, "100 K": 8.3, "200 K": 16.0, "298 K": 19.9, "600 K": 23.5, "1000 K": 24.4}, "isochoric_specific_heat_at_298_K_J_per_g_K": 0.45, "mean_on_site_force_constant_N_per_m": {"Y": 189, "Zn": 146, "Rh": 544, "O": 178}, "rms_displacement_along_one_axis_at_298_K_Å": {"Y": 0.072, "Zn": 0.074, "Rh": 0.055, "O": 0.08}, "rms_displacement_along_one_axis_at_0_K_Å": {"Y": 0.037, "Zn": 0.04, "Rh": 0.03, "O": 0.056}, "rms_displacement_by_axis_at_298_K_Å": {"Y": {"a": 0.073, "b": 0.063, "c": 0.075}, "Zn": {"a": 0.077, "b": 0.073, "c": 0.071}, "Rh": {"a": 0.055, "b": 0.054, "c": 0.057}, "O": {"a": 0.079, "b": 0.076, "c": 0.082}}}, "ground_state": {"method": "r²SCAN", "program": "dft", "energy_above_hull_meV_per_atom": 39, "magnetic_order": "antiferromagnetic"}, "notes_on_the_results": {"notes": ["With so small a gap the electrons are smeared by 0.15 eV, as a metal's are, which can put some of them across it.", "The band gap in r²SCAN is too small for Born charges, so the LO–TO splitting is left out near Γ, and the top of each band of modes may be too low. So may the highest frequency, and any gap between the bands may be too wide or not be real.", "The zone's boundary is listed only where a wave doubles the cell. The softest mode there has 43% of its kinetic energy on Y, 22% on Rh, 21% on O and 15% on Zn, and moves the atoms mostly along a.", "The forces are those of its calculated antiferromagnetic order at 0 K.", "The remaining notes are on the crystal's structure and ground state.", "Without a U, the gap in r²SCAN of a compound with moments on an open d shell can be several times too narrow.", "The ground state leaves out spin–orbit coupling, which is strong on Rh, and can change or remove the moments, and with them the order and any gap."]}, "run_times": {"this_property": ["r²SCAN single point, 146 runs (spin-polarised): from 45 s (40 atoms, 96 k-points) to 16 min (80 atoms, 48 k-points) on 16 vCPUs, summing to 9.6 h.", "phonopy, phonon spectrum and thermal properties from given force constants (20 atoms): 2 s on 4 vCPUs (AMD EPYC).", "phonopy, phonon density of states from given force constants (20 atoms): 2 s on 4 vCPUs (AMD EPYC).", "phonopy, phonon dispersion from given force constants (20 atoms): 2 s on 4 vCPUs (AMD EPYC).", "Together these used 154 vCPU-hours."]}}